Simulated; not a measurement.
{"film": "amorphous In–Zn oxide (In:Zn = 1:3)", "defect": "an oxygen vacancy", "series": "Oxygen vacancies in amorphous In–Zn oxide (In:Zn = 1:3), from site to site", "method": "Plane-wave PAW DFT in our DFT code, at the one k-point (¼, ¼, ¼) and at the film's own fixed lattice. r²SCAN found the structures, with the middle of a smooth cutoff at 330 eV in the searches and then at 540 eV. HSE06, DD-PBE0 and HISS are single points at those structures, at 510 eV. DD-PBE0 has 1/ε∞ = 0.252 of exact exchange, by the film's calculated ε∞, and HISS is a double range-separated hybrid. An even number of electrons was relaxed without spin, and then tested for a lower magnetic state in r²SCAN, but in the hybrids only at saddles with a narrow gap. \"HSE06, relaxed\" is no single point, but has each structure converged again in HSE06. At each charge DFT relaxed starting structures about the site, and for a full shell that stayed there a learned potential proposed more. The lowest form at the site was taken, which needn't be the lowest in the cell. Where hops were searched, it then settled, step by step, into any lower minimum that it reaches with its electrons kept, either over less than 0.2 eV or, if that minimum is no hop away, by a way no higher than its lowest hop. Values are for the settled form unless they say otherwise. A vacancy lies at that O site of the perfect film which is left over when all O are matched to those by the least movement, so it can move while trapped electrons stay on some of the same metals. An ionised one often settles at another site, and its main level then includes that move. Annealing, which wasn't done, would let an ionised one find lower sites and the glass close up further about it, and so raise its levels. A hop moves an O or H by over 1.5 Å to another site, or changes what an H is bonded to. It keeps any trapped electrons at every minimum and saddle on its way, and in r²SCAN has a barrier back of at least 0.15 eV. Its barrier is r²SCAN's highest saddle over the start, with no zero-point energy or correction for images. Where it has several, those within 0.1 eV of that one were tested too, and some lower ones, as where its prefactor is large. Its rate adds the waiting time over any of them that lengthens the wait by a quarter or more in some method. An untested one may still be the slowest. A rate is along that one way, and counts no time in any minimum but the start. A hop's end may fall further. A single hop may be undone, so these aren't the activation energies of diffusion. Climbing-image nudged elastic bands (NEBs) ran towards the likeliest neighbouring minima. A saddle was sought at each hump, and any that converged was relaxed down both sides, until saddles, or NEBs with no hump, joined the two ends, or a few rounds had run. The lowest hops found are given, with each sort of end in turn. Rates are from harmonic transition-state theory with quantum modes and no thermal expansion, times Skodje and Truhlar's tunnelling factor for a parabolic barrier. A prefactor is one saddle's rate divided by exp(−barrier/kT), so it includes the zero-point energy, which the barrier leaves out. Every method's rate has r²SCAN's prefactor, in which any other mode within 15 cm⁻¹ of zero counts as 15. The modes are the whole cell's, at the lower cutoff. Structures and charges are r²SCAN's. In, Ga and Zn count as bonded to O within 2.65, 2.35 and 2.5 Å, and to H within 2.45, 2.2 and 2.25. A bond to O is broken or made if it passes that by 0.15 Å on both sides. Coordinates are in Å from the O, the vacant site, the H or the middle of two H.", "film's_making": "The film is modelled by 7 cubic, periodic and stoichiometric cells of 153 atoms, with no surface and no hydrogen of their own. A learned potential cooled each from a melt, at 30 K/ps from 1,900 to 700 K, at no pressure. Most compositions were cooled more slowly, but those like this one then tend to crystallise. 3 more of this film's cells were dropped for beginning to crystallise. r²SCAN relaxed the cells to zero pressure, though a cube keeps a shear stress of about 1 GPa, and aged them: it put a vacancy (neutral, and +2) or a proton at each O, or a hydride beside each metal atom, relaxed, undid that and relaxed again, and kept any form that was over 0.04 eV lower with no O–O or metal–metal bond. A wider search can still find lower ones. A sputtered or ALD film isn't made so, and its structure may differ.", "known_errors": "At 34 sites r²SCAN's search was repeated with twice the effort and another seed. Of their 50 lowest barriers, 37 stayed within 0.05 eV. The rest moved by a median of 24%, and three several-fold, mostly as the defect began in another form. At the full cutoff and with opposite finite differences, 12 hops' r²SCAN prefactors moved by 0.08 of a decade (root mean square; 20%), but the harmonic approximation itself wasn't tested. Converged again in cells eight times as large, in r²SCAN at the lower cutoff, 61 barriers moved by 0.10 eV (root mean square; 12% of their mean), and most where the defect rearranges the film widely. Nine more had saddles whose filled level lay over r²SCAN's conduction edge or within 0.3 eV of it, and at least four of those ionised. Even with their electrons kept at the defect, the nine fell by 25% on average (17% in HSE06 at those structures), and two by over 75%. At the same structures, 31 r²SCAN barriers differed in VASP by 0.05 eV (root mean square; 6%). Against the RPA at the same structures, 36 barriers of defects with H were on average 12% lower in r²SCAN, and 7 to 8% in HSE06 and DD-PBE0, while HISS's scattered by 12%. For 24 of bare vacancies, the root mean square difference was 5% in HSE06 and DD-PBE0, 10% in r²SCAN and 14% in HISS. ", "lab_check": "We found no measured barrier or rate that is known to be this defect's, so these values are unchecked. Models of films' anneals and transistors' drift that were built on like calculations have missed their tests against measurements.", "cell": {"atoms": "In18 Zn54 O81", "side_Å": 12.35, "film's_density_g/cm³": 6.03}, "site": "cell 1, site 91 (InZn3), an O that was chosen at random, apart from its cell's others", "charges": [{"charge": "+2", "start": {"vacant_O_site_in_the_perfect_film,_which_isn't_the_chosen_one": {"its_metals_(and_how_many_O_each_has)": "Zn at 1.94 Å (4 O), Zn at 2.00 Å (4 O), Zn at 2.04 Å (4 O), Zn at 2.08 Å (4 O)", "Bader_charge_e": -1.3, "electron's_potential_energy_over_the_mean_at_O_eV": 0.29}}, "search": "18 relaxations at neighbouring places, 52 NEBs and 53 saddles", "hops": [{"hop": "the vacancy moves", "saddles_on_the_way": 3, "at_the_highest": "a rearrangement on the way", "film's_change": {"furthest_move": "O by 1.84 Å", "move_over_0.5_Å": "1 O and 2 Zn", "bonds_broken": "1 In–O and 1 Zn–O", "bonds_made": "3 Zn–O"}, "saddle": {"its_unstable_mode_moves_most": "O", "moving_O's_metals": "Zn at 1.87 Å (4 O), Zn at 1.95 Å (4 O), Zn at 1.98 Å (4 O)", "atoms_within_3.5_Å_of_the_moving_O_xyz": "O 0.00 0.00 0.00; Zn 0.49 1.54 -0.95; Zn -1.63 -0.81 -0.70; Zn 0.61 -0.51 1.82; O 1.03 -2.34 1.21; Zn -1.94 0.65 1.96; In 2.37 -1.77 -0.28; O -0.48 1.27 -2.70; O -3.03 -0.16 0.58; O -1.38 -2.73 -0.51; O -1.07 -0.82 2.81; Zn -1.18 -2.60 1.63; Zn 0.30 -0.34 -3.35; O 2.21 2.20 -1.35; O 1.85 0.55 2.82; O -0.94 3.28 -0.74", "imaginary_wavenumber_cm⁻¹": 101}, "end": {"metals_about_the_emptied_site": "InZn3"}, "end_over_the_start_eV": {"r²SCAN": 0.13, "HSE06": 0.11, "DD-PBE0": 0.11, "HISS": 0.19, "HSE06, relaxed": 0.1}, "barrier_eV": {"r²SCAN": 0.3, "HSE06": 0.33, "DD-PBE0": 0.34, "HISS": 0.48, "HSE06, relaxed": 0.33}, "barrier's_range_across_methods": {"eV": 0.18, "percent_of_their_mean": 51}, "zero-point_change_eV": -0.04, "other_saddles_that_slow_it": [{"over_r²SCAN's_highest_eV": {"r²SCAN": -0.09, "HSE06": -0.08, "DD-PBE0": -0.08, "HISS": -0.06}, "imaginary_wavenumber_cm⁻¹": 45, "zero-point_change_eV": -0.05, "prefactor_THz": {"100 °C": 15.0, "250 °C": 12.0, "400 °C": 11.0}}], "rates": {"100 °C": {"prefactor_THz": 13.0, "log10_of_the_rate_per_second": {"r²SCAN": 9.0, "HSE06": 8.6, "DD-PBE0": 8.5, "HISS": 6.5, "HSE06, relaxed": 8.6}, "range_in_decades": 2.5}, "250 °C": {"prefactor_THz": 11.0, "log10_of_the_rate_per_second": {"r²SCAN": 10.1, "HSE06": 9.8, "DD-PBE0": 9.7, "HISS": 8.3, "HSE06, relaxed": 9.8}, "range_in_decades": 1.8}, "400 °C": {"prefactor_THz": 9.9, "log10_of_the_rate_per_second": {"r²SCAN": 10.7, "HSE06": 10.4, "DD-PBE0": 10.4, "HISS": 9.2, "HSE06, relaxed": 10.4}, "range_in_decades": 1.4}}, "notes": ["Its rates count the other saddle given too, while the barrier and the prefactor beside them are those of r²SCAN's highest alone. A height over it is from single points at both saddles, as the search left them, with spin tested only at a narrow gap. Relaxed HSE06 takes HSE06's."]}, {"hop": "the vacancy moves", "saddles_on_the_way": 3, "at_the_highest": "a rearrangement on the way", "film's_change": {"furthest_move": "O by 3.03 Å", "move_over_0.5_Å": "2 O and 3 Zn", "bonds_broken": "1 In–O and 5 Zn–O", "bonds_made": "5 Zn–O"}, "saddle": {"its_unstable_mode_moves_most": "O", "moving_O's_metals": "Zn at 1.94 Å (4 O), In at 2.08 Å (5 O), Zn at 2.11 Å (4 O)", "atoms_within_3.5_Å_of_the_moving_O_xyz": "O 0.00 0.00 0.00; Zn 1.33 -1.16 -0.82; In -0.65 -1.33 1.47; Zn -1.39 1.49 0.54; O 0.28 -2.74 0.09; Zn -2.30 0.11 -1.57; O -2.39 0.32 1.65; O -0.21 2.90 0.42; O -0.96 0.43 -2.81; O 1.14 -1.02 2.66; Zn 1.54 2.57 0.94; Zn 2.70 -0.02 1.89; O 1.07 -1.96 -2.56", "imaginary_wavenumber_cm⁻¹": 82}, "end": {"metals_about_the_emptied_site": "InZn3"}, "end_over_the_start_eV": {"r²SCAN": -0.01, "HSE06": -0.01, "DD-PBE0": -0.01, "HISS": -0.01, "HSE06, relaxed": -0.01}, "barrier_eV": {"r²SCAN": 0.65, "HSE06": 0.71, "DD-PBE0": 0.72, "HISS": 0.86, "HSE06, relaxed": 0.71}, "barrier's_range_across_methods": {"eV": 0.21, "percent_of_their_mean": 29}, "zero-point_change_eV": -0.04, "rates": {"100 °C": {"prefactor_THz": 12.0, "log10_of_the_rate_per_second": {"r²SCAN": 4.3, "HSE06": 3.5, "DD-PBE0": 3.4, "HISS": 1.5, "HSE06, relaxed": 3.5}, "range_in_decades": 2.8}, "250 °C": {"prefactor_THz": 10.0, "log10_of_the_rate_per_second": {"r²SCAN": 6.7, "HSE06": 6.1, "DD-PBE0": 6.1, "HISS": 4.7, "HSE06, relaxed": 6.2}, "range_in_decades": 2.0}, "400 °C": {"prefactor_THz": 9.6, "log10_of_the_rate_per_second": {"r²SCAN": 8.1, "HSE06": 7.6, "DD-PBE0": 7.6, "HISS": 6.5, "HSE06, relaxed": 7.7}, "range_in_decades": 1.6}}}, {"hop": "the vacancy moves", "saddles_on_the_way": 1, "film's_change": {"furthest_move": "O by 2.11 Å", "move_over_0.5_Å": "7 O and 5 Zn", "bonds_broken": "4 In–O and 5 Zn–O", "bonds_made": "2 In–O and 7 Zn–O"}, "saddle": {"its_unstable_mode_moves_most": "O", "moving_O's_metals": "Zn at 1.88 Å (4 O), Zn at 1.96 Å (4 O), Zn at 1.96 Å (4 O)", "atoms_within_3.5_Å_of_the_moving_O_xyz": "O 0.00 0.00 0.00; Zn -1.02 -1.56 0.24; Zn 0.03 1.69 -0.98; Zn 1.88 0.18 0.52; O 2.02 1.80 -0.71; O -0.60 2.67 0.66; In -1.38 1.11 2.24; O -1.83 -0.97 2.05; O 2.62 -1.55 1.07; O -0.22 -3.12 1.14; O -1.98 -2.49 -1.22; O 2.49 1.42 1.97", "imaginary_wavenumber_cm⁻¹": 104}, "end": {"metals_about_the_emptied_site": "In3Zn2"}, "end_over_the_start_eV": {"r²SCAN": -0.5, "HSE06": -0.63, "DD-PBE0": -0.63, "HISS": -0.68, "HSE06, relaxed": -0.62}, "barrier_eV": {"r²SCAN": 0.8, "HSE06": 0.84, "DD-PBE0": 0.85, "HISS": 0.92, "HSE06, relaxed": 0.85}, "barrier's_range_across_methods": {"eV": 0.12, "percent_of_their_mean": 14}, "zero-point_change_eV": 0.01, "rates": {"100 °C": {"prefactor_THz": 0.58, "log10_of_the_rate_per_second": {"r²SCAN": 1.0, "HSE06": 0.4, "DD-PBE0": 0.3, "HISS": -0.6, "HSE06, relaxed": 0.3}, "range_in_decades": 1.6}, "250 °C": {"prefactor_THz": 0.6, "log10_of_the_rate_per_second": {"r²SCAN": 4.1, "HSE06": 3.7, "DD-PBE0": 3.6, "HISS": 2.9, "HSE06, relaxed": 3.6}, "range_in_decades": 1.2}, "400 °C": {"prefactor_THz": 0.61, "log10_of_the_rate_per_second": {"r²SCAN": 5.8, "HSE06": 5.5, "DD-PBE0": 5.4, "HISS": 4.9, "HSE06, relaxed": 5.4}, "range_in_decades": 0.9}}}]}, {"charge": "0", "start": {"vacant_O_site_in_the_perfect_film": {"its_metals_(and_how_many_O_each_has)": "Zn at 1.96 Å (4 O), Zn at 2.02 Å (4 O), Zn at 2.03 Å (4 O), In at 2.13 Å (5 O)", "Bader_charge_e": -1.27, "electron's_potential_energy_over_the_mean_at_O_eV": -0.07}, "trapped_electrons": {"of_the_highest_filled_level": "In with 4 O has 16% (and gains 0.61 e), Zn with 3 O has 13% (and gains 0.36 e), Zn with 3 O has 5% (and gains 0.14 e)", "closest_of_those_metals": "Zn–Zn at 2.61 Å, against 2.80 in the perfect film"}}, "search": "12 relaxations at neighbouring places, 14 NEBs and 17 saddles", "ionising": "It can give electrons to the conduction band. In r²SCAN the lowest such way found has its top 0.15 eV over the start. That is only an upper bound, and has no rate, since the band lies well over its true edge at this k-point. That way is lower than any hop that was found at this charge, so in r²SCAN it would probably ionise first.", "hops": [{"hop": "the vacancy moves", "saddles_on_the_way": 1, "at_the_highest": "a rearrangement on the way", "film's_change": {"furthest_move": "O by 3.68 Å", "move_over_0.5_Å": "2 O and 1 Zn", "bonds_broken": "2 In–O and 3 Zn–O", "bonds_made": "1 In–O and 3 Zn–O"}, "saddle": {"its_unstable_mode_moves_most": "O", "moving_O's_metals": "Zn at 1.98 Å (4 O), Zn at 2.02 Å (4 O), Zn at 2.04 Å (4 O), Zn at 2.31 Å (4 O), Zn at 2.50 Å (4 O)", "atoms_within_3.5_Å_of_the_moving_O_xyz": "O 0.00 0.00 0.00; Zn 0.64 0.50 -1.81; Zn 0.73 -1.44 1.21; Zn -1.62 -0.03 1.24; Zn -1.36 -1.57 -1.01; Zn 1.51 1.41 1.40; O -0.47 -1.04 -2.56; O -1.01 -1.69 2.12; O 2.03 -0.28 2.05; O -2.88 -0.91 -0.03; O -1.85 1.87 1.52; Zn -0.76 2.99 0.36; O 1.22 2.96 0.31; O 1.18 -3.10 0.33; O 2.35 1.31 -1.98", "imaginary_wavenumber_cm⁻¹": 94}, "end": {"trapped_electrons": {"of_the_highest_filled_level": "In with 3 O has 24% (and gains 0.83 e), In with 5 O has 6% (and gains 0.21 e), Zn with 3 O has 5% (and gains 0.13 e)", "closest_of_those_metals": "In–Zn at 3.10 Å, against 3.06 in the perfect film"}, "metals_about_the_emptied_site": "In2Zn2"}, "end_over_the_start_eV": {"r²SCAN": 0.41, "HSE06": 0.33, "DD-PBE0": 0.33, "HISS": 0.28, "HSE06, relaxed": 0.33}, "barrier_eV": {"r²SCAN": 2.09, "HSE06": 2.09, "DD-PBE0": 2.09, "HISS": 2.04, "HSE06, relaxed": 2.09}, "barrier's_range_across_methods": {"eV": 0.05, "percent_of_their_mean": 2}, "zero-point_change_eV": 0.05, "rates": {"100 °C": {"prefactor_THz": 1.2, "log10_of_the_rate_per_second": {"HSE06": -16.1, "DD-PBE0": -16.1, "HISS": -15.5, "HSE06, relaxed": -16.1}, "range_in_decades": 0.7}, "250 °C": {"prefactor_THz": 1.7, "log10_of_the_rate_per_second": {"HSE06": -7.9, "DD-PBE0": -7.9, "HISS": -7.4, "HSE06, relaxed": -7.9}, "range_in_decades": 0.5}, "400 °C": {"prefactor_THz": 1.9, "log10_of_the_rate_per_second": {"HSE06": -3.4, "DD-PBE0": -3.3, "HISS": -3.0, "HSE06, relaxed": -3.4}, "range_in_decades": 0.4}}}], "notes": ["At the start, in r²SCAN, the highest filled level lies over the conduction edge or within 0.3 eV of it, so in a larger cell the band may take its electrons."]}], "note_on_the_runs": "A run of rough relaxations has up to four, with the time of all and the steps of the longest.", "run_times": ["rough r²SCAN relaxations of a search, in our DFT code, 9 runs (152 atoms): 198 to 505 s each on 8 vCPUs (AMD EPYC).", "rough r²SCAN bands, with their saddles and descents, in our DFT code, 66 runs (152 atoms): 95 to 1,242 s each on 8 vCPUs (AMD EPYC, Intel Xeon).", "r²SCAN saddle search and single point, in our DFT code, 5 runs (152 atoms): 233 to 476 s each on 8 vCPUs (AMD EPYC, Intel Xeon).", "single points in HSE06, DD-PBE0, HISS, with the search for lower states, in our DFT code, 8 runs (152 atoms): 32 to 59 s each on one H200.", "HSE06 saddle search and single point, in our DFT code, 4 runs (152 atoms): 22 to 32 s each on one H200.", "r²SCAN relaxation and single point, in our DFT code, 4 runs (152 atoms): 176 to 308 s each on 8 vCPUs (AMD EPYC).", "HSE06 relaxation and single point, in our DFT code, 4 runs (152 atoms): 18 to 24 s each on one H200.", "the whole cell's rough r²SCAN force constants, by finite differences, in our DFT code, 6 runs (152 atoms): 128 to 181 s each on one H200.", "the whole cell's rough r²SCAN force constants, by finite differences, in our DFT code, 2 runs (152 atoms): 135 to 154 s each on one H100.", "single points in r²SCAN, HSE06, DD-PBE0, HISS, with the search for lower states, in our DFT code, 3 runs (152 atoms): 35 to 38 s each on one H100."]}